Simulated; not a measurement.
{"property": "local vibrational modes of a defect", "host": "bixbyite In₂O₃", "formula": "In2O3", "defect": "N on a site of O paired with N on a site of O", "symbol": "N_O–N_O", "charge": "+1", "space_group_of_the_host": "Ia-3", "series": ["Local modes of N on a site of O paired with another defect, in bixbyite In₂O₃", "Local modes of N_O–N_O in bixbyite In₂O₃, by charge", "Local modes of N_O–N_O(+1) across hosts"], "method": "Every value is calculated by DFT, and not measured, in the plane-wave PAW program VASP 6.6.1, and is in the meta-GGA r²SCAN unless it's under another method's name. The cell has 80 sites, on the lattice of r²SCAN in our DFT code, with one mean-value k-point, a cutoff of 500 eV and the PAW files In_d, N_GW_new and O_GW_new. Its charge has a uniform background, and its forces no correction for that. Each run began with a rough one in PBEsol, from neutral atoms, whose mismatch in charge can set off a BRMIX warning there. The form and spin that it starts from were the lowest at this charge in HSE06, in a search of many sites, shapes and spins in our DFT code, on an earlier build, in which this charge is stable for some Fermi levels. That leaves out states whose carrier spreads into the host's bands. Such a search misses a lower form in about 4% of cases. r²SCAN relaxed that start, and moved each light atom (N#2 and N#1) by ±0.02 Å along three axes. The other force constants began as the perfect supercell's in r²SCAN, with guessed springs for new bonds. Those that a local mode needs were then calculated, by further moves along it, until at least 95% of it lay along calculated moves. That analysis is by our own code. To compare methods, the screened hybrid HSE06 and the GGAs PBEsol and RPBE were each set to relax the defect in that cell, and to move it there along the highest of those modes, up to three (only the highest of a degenerate set), allowing for a small change in their shape. All keep that one lattice. Each method's own would change its values. There is no dispersion term, spin–orbit coupling, temperature or zero-point expansion of the lattice.", "lab_check": "For modes of heavier atoms, r²SCAN passed a check against 45 measured lines in semiconductors, with none in an oxide. It found no mode for one. Its harmonic values of the rest were 2.0% off on average and 9% at worst, and its changes between defects in one host were 8% off, with the right sign in 269 of the 270 that were over 3%. HSE06 was about 2% off, and PBEsol and RPBE 3 to 4% too low. Over both H and heavier atoms, 45 isotope shifts were 4.6% off. Most of the measured lines were read in abstracts, reviews and tables, and no mode in a gap of the host's bands was among them.", "known_error": "In 95 defects in oxides, nitrides and other crystals with wide gaps, a cell of about twice this size changed local modes by 0.5% on average and 2.6% at most, but for one that relaxed otherwise. A 2×2×2 k-mesh changed those of about 120 defects by 0.2% on average and 3% at most. Harder PAW files at 950 eV changed 115 defects' modes by 0.5% on average and 7% at most. Moving every atom changed three defects' by at most 0.2%. A mode near a band's edge can count as local in one cell and not in another, and one can be missed if it's weakly localised, above all in a gap, or if it lies mostly on a displaced neighbour. Under 1,000 cm⁻¹ HSE06's values, which come from its forces, are now and then rough. ", "definitions": "A local mode here lies outside the perfect crystal's phonon bands (over 1% above their top, or in a gap and 2.5% clear of them), and has at least 30% of its kinetic energy on the light atoms and their neighbours. The defect's other atoms may have modes of their own, which are given apart, and only where they were calculated and lie over 2% above the bands. The point group is that of the atoms within about 3 Å of the defect, to 0.05 Å. Modes that it makes degenerate are given as one, at their mean, since the cell's shape and its k-points can split them, and can lower the point group too. Wavenumbers are harmonic unless they're called anharmonic, and are for each element's commonest isotope. Whether a mode shows in infrared absorption or Raman scattering isn't calculated. A light atom's force constants and own wavenumbers are with every other atom held, along its three principal axes, and aren't lines of a spectrum. Its quartiles are those of the wavenumbers among which its kinetic energy along that axis is shared once all atoms move. Inside the host's bands these are rough, since they rest mostly on the perfect crystal's force constants, and are no sharp lines. A small v is a vacancy.", "notes": ["The perfect host's force constants were calculated with the PAW file In_d_GW in place of In_d.", "In the search this charge was stable over less than 0.15 eV of Fermi levels in HSE06 and not stable in r²SCAN, so it may not occur in equilibrium."], "structure_in_r²SCAN": {"shape": "One N lies 0.85 Å from a 4-fold site of O, with 1 N at 1.41 Å, 3 In at 2.22 to 2.30 Å and 1 O at 2.76 Å. One N lies 0.86 Å from a 4-fold site of O, with 1 N at 1.41 Å, 3 In at 2.22 to 2.30 Å and 1 O at 2.76 Å. Those two atoms are 1.41 Å apart.", "point_group": "C2", "atoms_Å": {"N#1": "0.000 0.000 0.000", "N#2": "-0.948 -1.044 0.001", "In#3": "-0.474 -0.522 -2.100", "In#4": "-0.556 1.973 0.996", "In#5": "-0.392 -3.018 0.997", "In#6": "-2.997 -0.792 1.020", "In#7": "2.049 -0.252 1.020", "O#8": "0.844 1.044 2.409", "O#9": "-1.793 -2.089 2.409"}, "largest_force_left_eV/Å": 0.005}, "electrons_in_r²SCAN": {"net_spin_μB": 1, "moments_in_the_atoms'_spheres_μB": {"N#1": 0.34, "N#2": 0.34}, "least_gap_within_one_spin_at_the_k_point_eV": 0.84, "energies_of_other_net_spins_above_it_unrelaxed_eV": {"3 μB": 1.07}}, "top_of_the_host's_phonon_bands_in_r²SCAN": "628 cm⁻¹, from the force constants of a perfect cell of 160 sites. Those lack the long-range field of the longest longitudinal optical waves, which may lie higher, or in a gap. Without that field a gap among the optical bands can also close, and a mode in it then isn't listed.", "local_modes": [{"r²SCAN_wavenumber_cm⁻¹": 997, "degeneracy": 1, "lies": "59% above the host's phonon bands", "motion": "It mainly stretches N#1–N#2.", "shares_of_its_kinetic_energy": {"N#1": 0.5, "N#2": 0.5}, "moves_for_a_longest_of_1": {"N#1": "0.68 0.73 0.11", "N#2": "-0.68 -0.73 0.11"}, "changes_of_bonds_with_those_moves": {"N#1–N#2": 1.99, "N#2–In#3": 0.44, "N#2–In#5": -0.52, "N#2–In#6": -0.57, "N#2–O#9": -0.59, "N#1–In#3": 0.44, "N#1–In#4": -0.52, "N#1–In#7": -0.57, "N#1–O#8": -0.6}, "direction_of_N#2's_move": "7° from a ⟨110⟩ direction", "isotopes_in_r²SCAN": [{"change": "¹⁵N in place of ¹⁴N at N#2 and N#1", "wavenumber_cm⁻¹": 963, "shift_cm⁻¹": -33.6}], "by_method_cm⁻¹": {"r²SCAN": 997, "HSE06": 1075, "PBEsol": 999, "RPBE": 986}, "methods'_range_as_%_of_their_mean": 8.8}], "light_atoms_in_r²SCAN": [{"atom": "N#2", "neighbours_Å": {"N#1": 1.41, "In#3": 2.216, "In#5": 2.279, "In#6": 2.303, "O#9": 2.758}, "principal_axes": [{"axis": "-0.67 -0.73 0.14", "force_constant_eV/Å²": 27.8, "own_wavenumber_cm⁻¹": 734, "quartiles_cm⁻¹": [260, 620, 1000]}, {"axis": "-0.10 0.28 0.96", "force_constant_eV/Å²": 9.82, "own_wavenumber_cm⁻¹": 437, "quartiles_cm⁻¹": [370, 430, 490]}, {"axis": "-0.74 0.63 -0.26", "force_constant_eV/Å²": 9.6, "own_wavenumber_cm⁻¹": 432, "quartiles_cm⁻¹": [330, 470, 520]}]}, {"atom": "N#1", "neighbours_Å": {"N#2": 1.41, "In#3": 2.215, "In#4": 2.279, "In#7": 2.303, "O#8": 2.758}, "principal_axes": [{"axis": "-0.67 -0.73 -0.15", "force_constant_eV/Å²": 27.8, "own_wavenumber_cm⁻¹": 734, "quartiles_cm⁻¹": [260, 620, 1000]}, {"axis": "0.13 -0.30 0.94", "force_constant_eV/Å²": 9.83, "own_wavenumber_cm⁻¹": 437, "quartiles_cm⁻¹": [370, 440, 490]}, {"axis": "-0.73 0.61 0.30", "force_constant_eV/Å²": 9.6, "own_wavenumber_cm⁻¹": 432, "quartiles_cm⁻¹": [330, 470, 520]}]}], "bonds_by_method_Å": {"N#1–N#2": {"r²SCAN": 1.41, "HSE06": 1.396, "PBEsol": 1.397, "RPBE": 1.413}}, "host_crystal": {"primitive_cell_Å": ["5.0785 5.0785 5.0785", "5.0785 -5.0785 -5.0785", "-5.0785 5.0785 -5.0785"], "supercell_matrices": {"80 sites": [[1, 0, 1], [0, 1, 1], [-1, -1, 0]]}}, "run_times": ["r²SCAN relaxation, force constants and local modes, in VASP, in the small cell (80 atoms): 4,143 s on 32 vCPUs (AMD EPYC).", "HSE06 relaxation and displacements, in VASP, in the small cell (80 atoms): 3,357 s on 32 vCPUs (AMD EPYC).", "PBEsol relaxation and displacements, in VASP, in the small cell (80 atoms): 605 s on 16 vCPUs (AMD EPYC).", "RPBE relaxation and displacements, in VASP, in the small cell (80 atoms): 723 s on 16 vCPUs (Intel Xeon).", "r²SCAN single point at another spin, in VASP, in the small cell (80 atoms): 177 s on 16 vCPUs (AMD EPYC)."]}